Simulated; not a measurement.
{"property": "segregation of a dopant, solute or vacancy to a planar fault", "host": "CdS", "host_structure": "wurtzite", "fault": "I2 stacking fault on (0 0 0 1)", "guest": "N on a site of S, at a charge of −1", "series": ["Guests on sites of S at the I2 stacking fault on (0 0 0 1) in wurtzite CdS"], "definition": "A segregation energy is that of the cell with the guest at a site, less that with it at the reference, 13.1 Å from the fault's middle. A negative one means that the fault binds the guest. The cell has a uniform background of opposite charge, and no free carriers. The record is for this charge alone, which needn't be the stable one. The fault is polar: in r²SCAN an electron's potential energy steps by −0.079 eV across it, as the height rises towards the cation face. So a negative guest lies 0.079 eV higher anywhere below the fault, until free carriers screen the step. Its energies are shifted to count from the crystal on the other side, with the repeated cell's own field taken out. Every method takes r²SCAN's step, so they agree more than they otherwise would.", "method": "r²SCAN, with plane waves and PAW, in a fixed periodic cell of 192 sites, in which the faults lie 27 Å apart and the guest 14.4 Å from its images. The learned potential PET-MAD, which knows no charge, relaxed 20 starts, with the guest or its neighbours pushed off each site. r²SCAN relaxed every atom, from each ideal site, shaken and without symmetry. The plane waves faded out smoothly about a cutoff of 510 eV, with Gaussian smearing of 0.01 eV, and energies are taken to zero width. The k-mesh was 2×2×1, shifted off Γ. The DFT code's search for lower electronic states ran on each final structure, and included magnetic ones. HSE06 and PBEsol repeated the main sites as single points on r²SCAN's structures, at 480 and 480 eV. The structures were scaled by 0.991 for PBEsol, which brings the pure host to that functional's own volume. There is no spin–orbit coupling, and no vibration or temperature. Neighbours are listed out to 3.10 Å, or to 1.22 times the nearest one's distance if that is more.", "known_errors": "No segregation energy has been checked against a measurement. Wider or longer cells moved ten guests' energies by 0.003 eV (3%) on average, and at most by 0.019. A search with about three times the starts, and harder shakes, changed one of 32 cases drawn at random by over 0.01 eV: an interstitial H, by 0.08. None of those guests had a lone pair.", "segregation_energy_on_the_site_nearest_the_fault's_middle_eV": {"r2SCAN": 0.048, "HSE06": 0.054, "PBEsol": 0.043}, "agreement": "The methods agree on the sign. They span 0.011, or 23% of their mean size.", "lowest_site_near_the_fault": {"height_ang": 2.97, "segregation_energy_eV": {"r2SCAN": 0.015, "HSE06": 0.02, "PBEsol": 0.014}}, "sites": [{"height_ang": -0.42, "segregation_energy_eV": {"r2SCAN": 0.048, "HSE06": 0.054, "PBEsol": 0.043}, "r2SCAN": {"without_the_guest": {"stacking": "cubic", "neighbours_ang": "3 Cd at 2.545, 1 Cd at 2.550", "bader_charge_e": -0.94}, "neighbours_ang": "4 Cd at 2.163", "move_off_the_site_ang": 0.01, "bader_charge_e": -1.35, "gap_on_a_mesh_that_misses_the_band_edges_eV": 1.92}}, {"height_ang": 2.97, "segregation_energy_eV": {"r2SCAN": 0.015, "HSE06": 0.02, "PBEsol": 0.014}, "r2SCAN": {"without_the_guest": {"stacking": "cubic", "neighbours_ang": "4 Cd at 2.547", "bader_charge_e": -0.94}, "neighbours_ang": "4 Cd at 2.164", "move_off_the_site_ang": 0.01, "bader_charge_e": -1.35, "gap_on_a_mesh_that_misses_the_band_edges_eV": 1.94}}, {"height_ang": -3.8, "segregation_energy_eV": {"r2SCAN": 0.074}, "r2SCAN": {"without_the_guest": {"stacking": "hexagonal", "neighbours_ang": "3 Cd at 2.544, 1 Cd at 2.549", "bader_charge_e": -0.94}, "neighbours_ang": "4 Cd at 2.163", "move_off_the_site_ang": 0.0, "bader_charge_e": -1.36, "gap_on_a_mesh_that_misses_the_band_edges_eV": 1.87}}, {"height_ang": -10.57, "segregation_energy_eV": {"r2SCAN": 0.078}, "r2SCAN": {"without_the_guest": {"stacking": "hexagonal", "neighbours_ang": "4 Cd at 2.546", "bader_charge_e": -0.95}, "neighbours_ang": "4 Cd at 2.163", "move_off_the_site_ang": 0.01, "bader_charge_e": -1.36, "gap_on_a_mesh_that_misses_the_band_edges_eV": 1.85}}, {"height_ang": 13.12, "role": "the reference", "stands_at_eV": 0.0, "r2SCAN": {"without_the_guest": {"stacking": "hexagonal", "neighbours_ang": "4 Cd at 2.546", "bader_charge_e": -0.95}, "neighbours_ang": "4 Cd at 2.163", "move_off_the_site_ang": 0.01, "bader_charge_e": -1.36, "gap_on_a_mesh_that_misses_the_band_edges_eV": 1.86}}], "clean_fault_r2SCAN": {"energy_mJ_per_m2": 12.5, "expansion_along_the_normal_ang": 0.011, "volume_for_each_site_ang3": 25.41}, "perfect_crystal_r2SCAN": {"space_group": "P6_3mc (186)", "unstrained_cell_to_which_the_indices_refer": {"a_ang": 4.164, "b_ang": 4.164, "c_ang": 6.765, "alpha": 90.0, "beta": 90.0, "gamma": 120.0}, "bulk_modulus_at_fixed_shape_and_sites_GPa": 60, "unstrained_gap_eV": 1.64}, "structures_r2SCAN": {"about": "The atoms are those nearest the guest, in Å from it, with z along the fault's normal.", "cell_ang": [[12.492, -7.212, 0.0], [0.0, 14.424, 0.0], [-2.082, -1.202, 27.071]], "at_a_height_of_-0.42_ang": ["N 0.000 0.000 0.000", "Cd 1.772 1.021 0.705", "Cd 0.002 -2.045 0.705", "Cd -1.771 1.022 0.706", "Cd 0.002 -0.001 -2.164", "S -2.028 -1.174 -3.331", "S 0.002 2.343 -3.332", "S 2.032 -1.173 -3.332", "S 2.062 1.187 3.311", "S -2.060 1.188 3.312", "S 0.001 -2.381 3.312", "S -2.063 3.535 0.020", "S 2.065 3.534 0.019", "S -2.029 -3.556 0.020", "S -4.094 0.018 0.020", "S 2.032 -3.555 0.020", "S 4.096 0.018 0.019"], "at_the_reference": ["N 0.000 0.000 0.000", "Cd -1.771 -1.022 0.706", "Cd 0.000 0.000 -2.163", "Cd 0.001 2.045 0.706", "Cd 1.771 -1.022 0.706", "S -2.054 -1.186 3.312", "S 0.000 2.373 3.312", "S 2.055 -1.186 3.312", "S -2.029 -1.171 -3.338", "S 2.030 -1.171 -3.338", "S 0.000 2.344 -3.338", "S 2.030 3.554 0.017", "S 4.093 -0.019 0.017", "S -2.063 -3.535 0.017", "S 2.063 -3.535 0.018", "S -4.093 -0.019 0.017", "S -2.030 3.554 0.017", "Cd 0.001 0.000 4.218"]}, "run_times": ["r²SCAN relaxation of the perfect crystal, in the DFT code (4 atoms): 13 s on 8 vCPUs (AMD EPYC).", "r²SCAN relaxation of a fault, with single points of it and of the perfect crystal, in the DFT code, 2 runs (16 to 28 atoms): 48 to 84 s each on 16 vCPUs (AMD EPYC).", "a search of a guest's sites and forms on the learned potential PET-MAD (192 atoms): 131 s on 16 vCPUs (AMD EPYC).", "r²SCAN runs of the wide cell without a guest, in the DFT code, 2 runs (192 atoms): 54 to 212 s each on 16 vCPUs (AMD EPYC, Intel Xeon).", "r²SCAN relaxation and single point of a guest at one site, in the DFT code, 5 runs (192 atoms): 677 to 1,915 s each on 16 vCPUs (AMD EPYC, Intel Xeon).", "HSE06 single points on r²SCAN's structures, in the DFT code (192 atoms): 5,321 s on 32 vCPUs (Intel Xeon).", "PBEsol search for the perfect crystal's volume, in the DFT code (4 atoms): 5 s on 8 vCPUs (AMD EPYC).", "PBEsol single points on r²SCAN's structures, in the DFT code, 3 runs (192 atoms): 324 to 541 s each on 16 vCPUs (Intel Xeon)."]}